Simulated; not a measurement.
{"formula": "Y5Fe2Se2", "space_group": "Cmcm", "property": "Bader charges", "method": {"name": "r²SCAN, with Bader's analysis of the density", "program": "our DFT code", "known_error": "In our tests on over 100 crystals, our DFT code's and VASP's mean charges of an element differed by 0.01 e in the median, and by about 0.3 e at most, in perchlorates, where our DFT code's match a calculation with all the electrons."}, "notes": ["Sites are numbered by element in the order of the structure's list, and are given only where an element's atoms differ by 0.05 e or more.", "A Bader charge is not an oxidation state: in a salt it's usually smaller, and in an alloy it also counts how the atoms share the space.", "Our own script averages the atoms' charges, and gives any maximum of the density on a bond between two like atoms of a non-metal or metalloid to those atoms.", "Electrons between the atoms, as in an electride, count as an atom's unless the density has a maximum there.", "The remaining notes are on the crystal's structure and ground state.", "r²SCAN can give a metal moments that are too large, or that the real one lacks, and can choose the wrong order."], "caution": "The crystal's structure or ground state is in some doubt; see the notes after the results.", "values": {"mean_charges_e": {"Y": 1.33, "Fe": -1.69, "Se": -1.62}, "charges_of_unlike_sites_e": {"Y1": 0.76, "Y2": 1.47, "Y3": 1.47, "Fe1": -1.72, "Fe2": -1.66}, "mean_basin_volumes_Å3": {"Y": 19.2, "Fe": 25.1, "Se": 32.2}}, "structure": {"cell": {"a": 3.877, "b": 14.76, "c": 14.721}, "sites": [["Y", "4c", 0, 0.1045, 0.25], ["Y", "8f", 0, 0.25, 0.6163], ["Y", "8f", 0, 0.4603, 0.1143], ["Fe", "4c", 0, 0.3176, 0.25], ["Fe", "4c", 0, 0.904, 0.25], ["Se", "8f", 0, 0.1163, 0.0386]], "relaxed_in": "r²SCAN", "starting_structure": "a guess, made by putting other elements into another crystal's structure, and relaxing or resizing it with learned potentials"}, "ground_state": {"method": "r²SCAN", "program": "our DFT code", "energy_above_hull_meV_per_atom": 74, "magnetic_order": "antiferromagnetic"}, "notes_on_the_results": {"notes": ["The remaining notes are on the crystal's structure and ground state.", "In its magnetic order, a distortion shifts atoms by up to 0.02 Å, which is averaged out in the structure that is given."]}, "run_times": {"this_property": ["Our DFT code, r²SCAN single point with Bader charges, with its SCF unconverged (36 atoms, 160 k-points, spin-polarised): 19 min on 16 vCPUs (AMD EPYC).", "Our DFT code, r²SCAN single point with Bader charges (36 atoms, 160 k-points, spin-polarised): 30 min on 32 vCPUs (Intel Xeon).", "Together these used 21 vCPU-hours."]}}